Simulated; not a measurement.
{"title": "Diffusion of Sn through NbSi₂, as an interstitial", "series": ["Guests in NbSi₂, between the sites", "Sn in silicides, between the sites"], "method": "Plane-wave PAW DFT in our DFT code, in a neutral periodic cell of the ideal crystal, of fixed size, at 0 K, with no zero-point energy or spin–orbit coupling. The learned potential PET-OMat-S 1.0 proposed starting structures, and gives none of the values. r²SCAN relaxed them with quicker settings: a 2×2×2 k-mesh, a smearing of 0.2 eV, coarser grids, larger cores for a host's late metals, and plane waves that fade out around 390 eV. r²SCAN's energies are single points at those structures, on a 5×5×5 mesh (interpolated from a coarser one) with that cutoff at 390 eV and a search for lower electronic and magnetic states, and are extrapolated from a smearing of 0.1 eV to none. PBEsol, RPBE and optB86b-vdW gave single points on the coarse mesh, with spin only where r²SCAN has moments and with those structures stretched to each one's own lattice, and take r²SCAN's correction for the mesh.", "search": "Since a low form had been set aside, a wider search let a displaced atom go about 6.2 Å from the guest, in place of 4.7. That one isn't kept. In the one that is, the potential found 20 forms and tried 100 paths between them. Over all the searches, r²SCAN made 76 relaxations, screened the saddles that could matter by single points, and made 54 climbing-image elastic bands, from bent starts. No saddle's vibrations were calculated. The search lets the guest push out a host atom that stays near, but adds no other defect to the ideal crystal. This is diffusion through the perfect lattice, while in a real film grain boundaries are often much faster.", "definitions": "The migration barrier is the highest saddle of the lowest path found on which the guest can travel without end, over the defect's lowest form. The highest saddle over the guest's own element is the solution energy plus the barrier. The guest comes from white (β) Sn. A relaxation volume is by how much the defect would swell the crystal at a fixed shape (which the bulk modulus also assumes), and directions are on the conventional cell's three axes.", "known_errors": "Interstitials' barriers in compounds haven't been checked against measurements. In tests, a final mesh 1.6 times as dense moved 9 barriers by 0.01 eV on average (0.4% of their size, and 0.03 eV at most), and 21 vacancies' formation energies by 0.03 eV on average (1.4% of their size, and 0.13 eV at most). Cells of twice the size moved 14 barriers by 0.09 eV on average (3.0% of their size, and 0.39 eV at most), and 12 vacancies' formation energies by 0.07 eV on average (2.3% of their size, and 0.29 eV at most). VASP in our DFT code's place moved 7 barriers by 0.01 eV on average (0.3% of their size, and 0.02 eV at most), and 4 vacancies' formation energies by 0.01 eV on average (0.3% of their size, and 0.02 eV at most). The search can miss a lower path or form. Of 53 routes that a test searched again, twice as hard and with other potentials, 4 ended with a saddle or a resting form over 0.1 eV lower, and 2 with one that much higher, by up to 23% of the barrier. ", "host": {"name": "NbSi₂", "structure": "CrSi₂ type", "space_group": "P6_222 (180)", "r²SCAN lattice constants, Å": [4.795, 4.795, 6.582], "r²SCAN bulk modulus, GPa": 185, "supercell": "162 sites, at least 13.16 Å from their images", "formation energy, eV per atom": {"r²SCAN": -0.54, "PBEsol": -0.66, "RPBE": -0.53, "optB86b-vdW": -0.53}, "r²SCAN mean Bader charges, e": {"Nb": 0.9, "Si": -0.45}, "r²SCAN chemical potentials, in eV from the pure elements'": {"Nb-rich": {"Nb": 0.0, "Si": -0.8}, "Si-rich": {"Nb": -1.61, "Si": 0.0}}}, "values": {"migration barrier, eV": {"r²SCAN": 2.27, "PBEsol": 2.2, "RPBE": 2.13, "optB86b-vdW": 2.15}, "solution energy, eV": {"r²SCAN": 4.41, "PBEsol": 4.5, "RPBE": 4.47, "optB86b-vdW": 4.39}, "highest saddle over the guest's own element, eV": {"r²SCAN": 6.68, "PBEsol": 6.7, "RPBE": 6.6, "optB86b-vdW": 6.54}, "directions": "That barrier is for travel along [0 0 1] or any equivalent.", "migration barrier in all three dimensions, eV": {"r²SCAN": 2.53, "PBEsol": 2.6, "RPBE": 2.46, "optB86b-vdW": 2.47}, "agreement": "r²SCAN, PBEsol, RPBE and optB86b-vdW put the migration barrier from 2.13 to 2.27 eV, a spread of 6% of r²SCAN's value."}, "rates": {"about": "Each is log₁₀ of a rate in s⁻¹, as ν exp(−E/kT) with that functional's energy. ν is 3.7 THz, the frequency in a sine-shaped well of the limiting hop's r²SCAN height, length and mass. That leaves out the entropy and the number of equivalent hops, which can add two or more decades, and an error of 0.1 eV is 0.75 decades at 400 °C.", "one interstitial's passages over the highest saddle": {"100 °C": {"r²SCAN": -18.1, "PBEsol": -17.1, "RPBE": -16.2, "optB86b-vdW": -16.5}, "400 °C": {"r²SCAN": -4.4, "PBEsol": -3.9, "RPBE": -3.4, "optB86b-vdW": -3.5}, "800 °C": {"r²SCAN": 1.9, "PBEsol": 2.2, "RPBE": 2.6, "optB86b-vdW": 2.5}}}, "the lowest form, in r²SCAN": {"form": "The guest is on a site of Si, 0.09 Å from its centre. Empty or shared site: Si (2.8 Å from the guest). An atom of Si (3.0 Å from the guest) lies off the sites, 2.25 Å from an atom of Si. An atom of Si (3.7 Å from the guest) lies off the sites, 2.24 Å from an atom of Si.", "guest's nearest atoms' distances, Å": {"Si": [2.68, 2.7, 2.8, 2.89, 2.98, 3.22, 3.22, 3.33, 3.37], "Nb": [2.71, 2.72, 2.84, 2.85, 2.87]}, "guest's moment, μB": 0.0, "relaxation volume, Å³": 26.5, "atoms around the guest (x y z from it, Å)": "Si 0.10 1.41 -2.27; Si 1.29 -0.68 2.28; Nb -1.19 0.69 2.34; Nb 0.08 -1.50 -2.27; Si 2.44 1.36 0.02; Nb 0.08 2.83 0.02; Nb 2.47 -1.43 0.02; Nb -2.45 -1.50 0.03; Si -0.04 -2.89 0.00; Si -2.25 1.92 0.39; Si 2.37 0.00 -2.17; Si 1.24 1.98 2.22; Si -1.17 -2.19 2.21; Si -2.22 -0.49 -2.48"}, "the highest saddle, in r²SCAN": {"on a hop in which": "an atom of Si moves 2.42 Å, an atom of Si moves 1.74 Å and the guest moves 1.73 Å", "guest's nearest atoms' distances, Å": {"Si": [2.45, 2.47, 2.48, 2.51], "Nb": [2.62, 2.63, 2.87, 3.06]}, "guest's Bader charge, e": -0.27, "guest's Bader volume, Å³": 17.9, "guest's moment, μB": 0.0, "relaxation volume, Å³": 29.5, "atoms around the guest (x y z from it, Å)": "Si 0.96 -1.45 1.72; Si -1.83 0.21 -1.64; Si 1.89 1.10 -1.16; Si 0.17 2.06 1.43; Nb 1.68 -1.74 -1.01; Nb -2.22 0.51 1.31; Nb -0.88 2.55 -0.98; Nb 2.75 0.42 1.27; Si -0.91 -3.04 -0.94; Si -2.06 -2.37 1.24"}, "path": {"about": "Energies here are r²SCAN's with the quicker settings, over form A, which is the lowest with the final ones. These hops can be repeated without end, and each round advances the guest by 2.19 Å along [0 0 1] on average.", "forms": {"A": {"energy, eV": 0.0, "form": "The guest is on a site of Si, 0.09 Å from its centre. Empty or shared site: Si (2.8 Å from the guest). An atom of Si (3.0 Å from the guest) lies off the sites, 2.25 Å from an atom of Si. An atom of Si (3.7 Å from the guest) lies off the sites, 2.24 Å from an atom of Si."}, "B": {"energy, eV": 0.49, "form": "The guest is on a site of Si, 0.04 Å from its centre. Empty or shared site: Si (2.6 Å from the guest). An atom of Si (3.3 Å from the guest) lies off the sites, 2.25 Å from an atom of Si. An atom of Si (3.3 Å from the guest) lies off the sites, 2.24 Å from an atom of Si."}, "C": {"energy, eV": 0.32, "form": "The guest is on a site of Si, 0.03 Å from its centre. An atom of Si (3.6 Å from the guest) lies off the sites, 2.22 Å from an atom of Si."}, "D": {"energy, eV": 1.08, "form": "The guest is on a site of Si, 0.2 Å from its centre. An atom of Si (4.6 Å from the guest) lies off the sites, 2.19 Å from an atom of Si."}, "E": {"energy, eV": 0.6, "form": "The guest is on a site of Si, 0.04 Å from its centre. An atom of Si (4.3 Å from the guest) lies off the sites, 2.21 Å from an atom of Si."}, "F": {"energy, eV": 0.6, "form": "The guest is on a site of Si, 0.05 Å from its centre. An atom of Si (4.3 Å from the guest) lies off the sites, 2.22 Å from an atom of Si."}, "G": {"energy, eV": 2.2, "form": "The guest lies off the sites, 1.71 Å from the nearest. Empty or shared sites: Si (1.7 Å from the guest), Si (1.7 Å from the guest), Si (1.7 Å from the guest), Si (1.7 Å from the guest). An atom of Si (2.4 Å from the guest) lies off the sites, 2.37 Å from an atom of Si. An atom of Si (2.4 Å from the guest) lies off the sites, 2.37 Å from an atom of Si. An atom of Si (2.4 Å from the guest) lies off the sites, 2.37 Å from an atom of Si. An atom of Si (2.4 Å from the guest) lies off the sites, 2.37 Å from an atom of Si."}}, "hops": [{"from": "B", "to": "C", "in which": "an atom of Si moves 1.5 Å, an atom of Si moves 1.46 Å and an atom of Si moves 1.08 Å", "top, eV": 0.73}, {"from": "C", "to": "D", "in which": "an atom of Si moves 1.86 Å and an atom of Si moves 1.76 Å", "top, eV": 1.54}, {"from": "D", "to": "E", "in which": "an atom of Si moves 2.32 Å, an atom of Si moves 1.77 Å and an atom of Si moves 1.76 Å", "top, eV": 1.55}, {"from": "E", "to": "A", "in which": "an atom of Si moves 2.49 Å, an atom of Si moves 1.8 Å and an atom of Si moves 1.61 Å", "top, eV": 0.8}, {"from": "A", "to": "F", "in which": "an atom of Si moves 1.31 Å and an atom of Si moves 1.23 Å", "top, eV": 0.65}, {"from": "F", "to": "G", "in which": "an atom of Si moves 2.42 Å, an atom of Si moves 1.74 Å and the guest moves 1.73 Å", "top, eV": 2.27}, {"from": "G", "to": "F", "in which": "an atom of Si moves 2.42 Å, an atom of Si moves 1.74 Å and the guest moves 1.73 Å", "top, eV": 2.27}, {"from": "F", "to": "A", "in which": "an atom of Si moves 1.31 Å and an atom of Si moves 1.23 Å", "top, eV": 0.65}, {"from": "A", "to": "E", "in which": "an atom of Si moves 2.49 Å, an atom of Si moves 1.8 Å and an atom of Si moves 1.61 Å", "top, eV": 0.8}, {"from": "E", "to": "D", "in which": "an atom of Si moves 2.32 Å, an atom of Si moves 1.77 Å and an atom of Si moves 1.76 Å", "top, eV": 1.55}, {"from": "D", "to": "C", "in which": "an atom of Si moves 1.86 Å and an atom of Si moves 1.76 Å", "top, eV": 1.54}, {"from": "C", "to": "B", "in which": "an atom of Si moves 1.5 Å, an atom of Si moves 1.46 Å and an atom of Si moves 1.08 Å", "top, eV": 0.73}]}, "run_times": ["r²SCAN relaxation of the perfect supercell, in our DFT code (162 atoms): 75 s on 16 vCPUs (AMD EPYC).", "r²SCAN single points at the full cutoff, on the fine mesh with a search for lower electronic states, and on the coarse mesh, in our DFT code, 4 runs (162 to 163 atoms): 31 to 38 s each on one H100.", "single points in PBEsol, RPBE, optB86b-vdW, in our DFT code, 2 runs (162 to 163 atoms): 15 to 23 s each on one H100.", "relaxations of a reference crystal or molecule in each functional, in our DFT code, 8 runs (1 to 9 atoms): 5 to 49 s each on 8 vCPUs (AMD EPYC).", "a search for forms and paths with the learned potential PET-OMat-S 1.0, which only proposes structures, 2 runs (163 atoms): 2,004 to 2,897 s each on 8 vCPUs (AMD EPYC).", "a stretch of the search for the lowest path, which is many r²SCAN relaxations and elastic bands, in our DFT code, 2 runs (163 atoms): 1,041 to 1,069 s each on one H100."]}